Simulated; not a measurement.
{"subject": "Diffusion of O along the coincidence interface of Rh(111) with N-terminated wurtzite AlN(000-1)", "series": ["Solutes and the host's own atoms diffusing along the coincidence interface of Rh(111) with N-terminated wurtzite AlN(000-1), in which the moving element changes", "Diffusion of O along interfaces of Rh (fcc), in which the liner or cap changes"], "method": "Plane-wave PAW r²SCAN, at a cutoff of 540 eV, with no spin–orbit coupling, zero-point energy, tunnelling or entropy. The periodic cell has 156 sites and one defect, 9.3 Å from its images. Its size is fixed, as are the atoms at its second interface, 15.3 Å away through the Rh and 10.3 Å on the other side. The perfect crystal's cell has 108 sites, and meshes that are about as dense. A learned potential proposed the defect's forms and the hops between them, some of several atoms at once, from 4.5 Å into the Rh, where heights are negative, to 1.0 Å beyond the interface. The guest wasn't tried on the sites of the AlN or inside that, where it may lie lower. An optimiser of ours then relaxed on r²SCAN's forces the forms that might be lowest, and the forms and saddles of the lowest routes, aiming at 0.03 eV/Å, on 6 k-points and with a Gaussian smearing of 0.25 eV. Those runs had no spin. Hops in which atoms pass from site to site in a ring round the cell were left out. Each relaxed hop was traced from end to end, in steps that move no atom by more than about 1 Å, so a short one may have no points but its ends and its top. No frequencies were calculated. Each energy is a single point on 30 k-points, with a search for lower electronic states, extrapolated from a smearing of 0.15 eV. There the program solves a few k-points and interpolates to the rest, and the search's trials take a coarser mesh. The other methods are such single points on r²SCAN's deciding structures, on 30 k-points, scaled to their own volume of Rh: PBEsol (510 eV, lengths × 0.9943) and RPBE (510 eV, lengths × 1.0142). Lengths, charges and moments are r²SCAN's. A route is a chain of hops that carries O on without end, at least partly along the named direction, and its migration barrier is its highest point over that defect's lowest form. Each activation energy counts from the lowest state in its own cell, so where the interface binds the mover it can have a higher one than the crystal and still carry more. An activation energy adds the cost of forming that defect from the lowest state of O in the same cell, with the host's atoms taken from or given to the perfect crystal. O was made to travel only as an interstitial.", "known_errors": "In random cases without a gap, a second search, twice as hard and on another potential, changed the easiest direction's value by 0.03 eV on average (2% of the mean value), and by over 0.1 eV in 4 of 32, and the other direction's by 0.02 eV on average (1% of the mean value), and by over 0.1 eV in 3 of 32. In tests, mostly of metals' grain boundaries, a new search in a cell of about twice the area changed the easiest direction's value by 0.15 eV on average (8% of the mean value), and by over 0.1 eV in 7 of 12, and the other direction's by 0.13 eV on average (6% of the mean value), and by over 0.1 eV in 3 of 11. One ordered boundary or interface at 0 K isn't a real one, which is more disordered and has many routes.", "lab_check": "This sort missed its lab check, of activation energies along wires' interfaces. Differences between liners or caps were off by 0.39 eV, or 128% of their measured size. Real liners and caps are often amorphous, and ours are crystals.", "clean_interface": {"method": "r²SCAN", "surface_cells_of_wire_and_partner": [4, 3], "angle_between_their_shortest_lattice_vectors_deg": 30.0, "wire_strain_percent": 0, "partner_principal_strains_percent": [-0.1, -0.1], "wire_thickness_A": 15.3, "partner_thickness_A": 10.3, "wire_atoms_in_a_full_layer": 12, "wire_atoms_added_at_the_interface": 0, "wires_outer_layers": [{"atoms": 12, "spacing_from_the_partners_first_layer_A": 2.05}], "pairs_across_the_interface": {"Rh-Al": {"shortest_A": 2.76, "within_3.16_A": {"pairs_per_nm2": 12.0, "mean_A": 2.76}}, "Rh-N": {"shortest_A": 2.16, "within_2.56_A": {"pairs_per_nm2": 12.0, "mean_A": 2.16}}}, "work_of_separation_J_m2": 3.17, "work_of_parting_one_layer_within_the_wire_J_m2": 4.23, "found_by": "learned potentials' searches over translations and the number of the wire's atoms, with the lowest forms relaxed in r²SCAN. The orientation and termination were chosen, and the interface was kept sharp."}, "doubts": ["Some of these results are doubtful; see the notes after them."], "in_the_perfect_crystal": [{"defect": "O on a site", "searched": {"PET-MAD": {"starts": 5, "forms": 1}, "r²SCAN": {"forms": 1}}, "forms": [{"form": "A", "O": {"neighbours_A": {"Rh": [1.97, 1.97, 1.97]}, "next_atom_beyond_those_A": 2.9, "Voronoi_volume_A3": 12.9, "from_the_nearest_Rh_site_A": 1.05, "Bader_charge_e": -0.8}, "over_the_lowest_form_eV": {"r²SCAN": 0.0}}], "lowest_form_over_the_lowest_state_of_O_here_eV": {"r²SCAN": 0.28, "PBEsol": 0.25, "RPBE": 0.17}}, {"defect": "O as an interstitial", "searched": {"PET-MAD": {"starts": 23, "forms": 2, "paths": 8}, "r²SCAN": {"forms": 2, "paths": 1}}, "forms": [{"form": "A", "O": {"neighbours_A": {"Rh": [1.91, 1.91, 1.91, 1.91]}, "next_atom_beyond_those_A": 3.17, "Voronoi_volume_A3": 10.2, "Bader_charge_e": -0.87}, "over_the_lowest_form_eV": {"r²SCAN": 0.0}}, {"form": "B", "O": {"neighbours_A": {"Rh": [2.05, 2.05, 2.05, 2.05, 2.05, 2.05]}, "next_atom_beyond_those_A": 3.33, "Voronoi_volume_A3": 8.6, "Bader_charge_e": -0.92}, "over_the_lowest_form_eV": {"r²SCAN": 0.99}}], "lowest_form_over_the_lowest_state_of_O_here_eV": {"r²SCAN": 0.0, "PBEsol": 0.0, "RPBE": 0.0}, "main_hops": [{"hop": 1, "between_forms": ["A", "B"], "atoms_that_move_A": [["O", 1.64]], "O_at_the_top": {"neighbours_A": {"Rh": [1.88, 1.88, 1.88]}, "next_atom_beyond_those_A": 2.52, "Voronoi_volume_A3": 9.6, "Bader_charge_e": -0.89}, "top_over_its_two_ends_eV": {"r²SCAN": [1.53, 0.53]}, "top_over_the_lowest_form_eV": {"r²SCAN": 1.53}}], "lowest_route_in_any_direction": {"hops_in_a_repeat": 2, "repeat_A": 2.69, "highest_hop": 1, "migration_barrier_eV": {"r²SCAN": 1.53, "PBEsol": 1.48, "RPBE": 1.33}}}], "at_the_interface": [{"defect": "O on a site", "searched": {"PET-MAD": {"starts": 20, "forms": 9}, "r²SCAN": {"forms": 4}}, "forms": [{"form": "A", "O": {"height_A": -1.29, "neighbours_A": {"Rh": [1.96, 1.99, 2.0]}, "next_atom_beyond_those_A": 2.46, "Voronoi_volume_A3": 12.6, "from_the_nearest_Rh_site_A": 0.99, "Bader_charge_e": -0.81}, "over_the_lowest_form_eV": {"r²SCAN": 0.0}}], "lowest_form_over_the_lowest_state_of_O_here_eV": {"r²SCAN": 0.0, "PBEsol": 0.0, "RPBE": 0.0}}, {"defect": "O as an interstitial", "searched": {"PET-MAD": {"starts": 82, "forms": 20, "paths": 379}, "r²SCAN": {"forms": 7, "paths": 7, "further_tops_looked_at": 11}}, "forms": [{"form": "A", "O": {"height_A": -1.33, "neighbours_A": {"Rh": [1.94, 1.94, 1.94, 1.99]}, "next_atom_beyond_those_A": 3.0, "Voronoi_volume_A3": 10.7, "Bader_charge_e": -0.87}, "over_the_lowest_form_eV": {"r²SCAN": 0.0}}, {"form": "B", "O": {"height_A": -2.56, "neighbours_A": {"Rh": [1.91, 1.92, 1.92, 1.93]}, "next_atom_beyond_those_A": 3.05, "Voronoi_volume_A3": 10.3, "Bader_charge_e": -0.87}, "over_the_lowest_form_eV": {"r²SCAN": 0.08}}, {"form": "C", "O": {"height_A": -2.41, "neighbours_A": {"Rh": [1.93, 1.94, 1.94, 1.95]}, "next_atom_beyond_those_A": 2.91, "Voronoi_volume_A3": 10.3, "Bader_charge_e": -0.86}, "over_the_lowest_form_eV": {"r²SCAN": 0.21}}, {"form": "D", "O": {"height_A": -1.49, "neighbours_A": {"Rh": [1.92, 1.97, 2.03, 2.06]}, "next_atom_beyond_those_A": 2.54, "Voronoi_volume_A3": 9.9, "Bader_charge_e": -0.91}, "atoms_between_sites": ["O", "Rh"], "host_atoms_well_off_their_sites": 1, "over_the_lowest_form_eV": {"r²SCAN": 0.62}}, {"form": "E", "O": {"height_A": -1.54, "neighbours_A": {"Rh": [1.87, 1.96, 2.02, 2.12, 2.36]}, "next_atom_beyond_those_A": 2.75, "Voronoi_volume_A3": 9.8, "Bader_charge_e": -0.89}, "over_the_lowest_form_eV": {"r²SCAN": 0.82}}], "lowest_form_over_the_lowest_state_of_O_here_eV": {"r²SCAN": 0.73, "PBEsol": 0.92, "RPBE": 0.85}, "main_hops": [{"hop": 1, "between_forms": ["E", "D"], "atoms_that_move_A": [["Rh", 0.93]], "Rh_at_the_top": {"height_A": -0.93, "neighbours_A": {"O": [1.94]}, "next_atom_beyond_those_A": 2.4, "Voronoi_volume_A3": 12.4, "Bader_charge_e": 0.37}, "top_over_its_two_ends_eV": {"r²SCAN": [0.1, 0.3]}, "top_over_the_lowest_form_eV": {"r²SCAN": 0.92}}, {"hop": 2, "between_forms": ["E", "A"], "atoms_that_move_A": [["O", 1.28]], "O_at_the_top": {"height_A": -1.42, "neighbours_A": {"Rh": [1.9, 1.92, 2.02]}, "next_atom_beyond_those_A": 2.29, "Voronoi_volume_A3": 10.4, "Bader_charge_e": -0.89}, "top_over_its_two_ends_eV": {"r²SCAN": [0.18, 1.0]}, "top_over_the_lowest_form_eV": {"r²SCAN": 1.0}}, {"hop": 3, "between_forms": ["C", "D"], "atoms_that_move_A": [["O", 1.52]], "O_at_the_top": {"height_A": -2.0, "neighbours_A": {"Rh": [1.93, 1.95, 1.96]}, "next_atom_beyond_those_A": 2.3, "Voronoi_volume_A3": 10.2, "Bader_charge_e": -0.9}, "top_over_its_two_ends_eV": {"r²SCAN": [0.79, 0.38]}, "top_over_the_lowest_form_eV": {"r²SCAN": 1.0}}, {"hop": 4, "between_forms": ["D", "C"], "atoms_that_move_A": [["O", 1.5]], "O_at_the_top": {"height_A": -2.0, "neighbours_A": {"Rh": [1.93, 1.95, 1.96]}, "next_atom_beyond_those_A": 2.3, "Voronoi_volume_A3": 10.2, "Bader_charge_e": -0.9}, "top_over_its_two_ends_eV": {"r²SCAN": [0.38, 0.79]}, "top_over_the_lowest_form_eV": {"r²SCAN": 1.0}}], "lowest_route_along_[-101]": {"hops_in_a_repeat": 6, "repeat_A": {"[-101]": 2.69, "[1-21]": 4.66}, "highest_hop": 4, "migration_barrier_eV": {"r²SCAN": 1.0, "PBEsol": 0.85, "RPBE": 0.93}}, "lowest_route_along_[1-21]": {"hops_in_a_repeat": 6, "repeat_A": {"[-101]": 2.69, "[1-21]": 4.66}, "highest_hop": 4, "migration_barrier_eV": {"r²SCAN": 1.0, "PBEsol": 0.85, "RPBE": 0.93}}}], "result": {"in the perfect crystal": {"carried_in_r²SCAN_by": "O as an interstitial", "activation_energy_eV": {"r²SCAN": 1.53, "PBEsol": 1.48, "RPBE": 1.33}}, "along [-101]": {"carried_in_r²SCAN_by": "O as an interstitial", "activation_energy_eV": {"r²SCAN": 1.73, "PBEsol": 1.77, "RPBE": 1.78}}, "along [1-21]": {"carried_in_r²SCAN_by": "O as an interstitial", "activation_energy_eV": {"r²SCAN": 1.73, "PBEsol": 1.77, "RPBE": 1.78}}, "segregation_energy_eV_negative_if_bound": {"r²SCAN": -1.32, "PBEsol": -1.37, "RPBE": -1.38}, "easiest_top_over_the_lowest_state_in_the_perfect_crystal_eV": {"r²SCAN": 0.42, "PBEsol": 0.39, "RPBE": 0.4}, "easiest_direction_less_the_perfect_crystal_eV": {"r²SCAN": 0.21, "PBEsol": 0.28, "RPBE": 0.45}, "agreement": "The methods agree on the sign. In r²SCAN, PBEsol and RPBE the activation energy is higher along the interface. They span 0.24 eV, or 53% of the largest.", "with_the_segregation_energy_counted": {"about": "That difference plus the segregation energy is the change in the activation energy of the flux of O, while it's dilute and in equilibrium with the perfect crystal. A strongly bound one soon fills its sites, and then gains less.", "easiest_direction_less_the_perfect_crystal_eV": {"r²SCAN": -1.11, "PBEsol": -1.09, "RPBE": -0.93}, "agreement": "The methods agree on the sign. In r²SCAN, PBEsol and RPBE that flux has a lower activation energy along the interface. They span 0.18 eV, or 16% of the largest."}, "log10_rates": {"about": "The common logarithm of (kT/h) exp(−E/kT), per second, with that activation energy as E. The prefactor is assumed, and entropies and correlation are left out, so it may be off by a few powers of ten.", "at_100_C": {"easiest direction": {"r²SCAN": -10.5, "PBEsol": -11.0, "RPBE": -11.2, "spread": 0.7}, "perfect crystal": {"r²SCAN": -7.8, "PBEsol": -7.1, "RPBE": -5.1, "spread": 2.7}}, "at_400_C": {"easiest direction": {"r²SCAN": 0.2, "PBEsol": -0.1, "RPBE": -0.2, "spread": 0.4}, "perfect crystal": {"r²SCAN": 1.7, "PBEsol": 2.1, "RPBE": 3.2, "spread": 1.5}}}}, "structures": {"of": "O as an interstitial, at the interface, relaxed in r²SCAN", "cell_A": [[8.0621, 4.6546, 0.0], [-8.0621, 4.6546, 0.0], [0.0, 0.0, 25.6194]], "interface_at_z_A": 12.81, "symbols": "Rh Rh Rh Rh N N N Al Al Al Rh Rh Rh Rh N N N Al Al Al Rh Rh Rh Rh N N N Al Al Al Rh Rh Rh Rh Rh Rh Rh Rh Rh Rh Rh Rh Rh Rh Rh Rh Rh Rh Rh Rh Rh Rh Rh Rh N N N Al Al Al N N N Al Al Al N N N Al Al Al Rh Rh Rh Rh Rh Rh Rh Rh Rh Rh Rh Rh Rh Rh Rh Rh Rh Rh Rh Rh Rh Rh Rh Rh N N N Al Al Al N N N Al Al Al N N N Al Al Al Rh Rh Rh Rh Rh Rh Rh Rh Rh Rh Rh Rh Rh Rh Rh Rh Rh Rh Rh Rh Rh Rh Rh Rh N N N Al Al Al N N N Al Al Al N N N Al Al Al O", "lowest_form_A": [[0.9, 3.1, 24.29], [2.24, 0.77, 24.29], [4.92, 0.77, 24.29], [3.58, 3.1, 24.24], [1.8, 0.0, 21.26], [4.48, 1.54, 21.26], [1.78, 3.1, 21.26], [-0.02, 3.1, 21.89], [2.7, 4.63, 21.89], [2.7, 1.57, 21.89], [-1.79, 7.76, 24.29], [-0.45, 5.42, 24.29], [2.24, 5.43, 24.29], [0.9, 7.75, 24.24], [-0.89, 4.66, 21.26], [1.8, 6.2, 21.26], [-0.9, 7.75, 21.26], [-2.71, 7.75, 21.89], [0.01, 9.29, 21.89], [0.01, 6.22, 21.89], [3.59, 7.76, 24.29], [4.93, 5.42, 24.29], [7.61, 5.43, 24.29], [6.27, 7.75, 24.24], [4.48, 4.66, 21.26], [7.17, 6.2, 21.26], [4.47, 7.75, 21.26], [2.67, 7.75, 21.89], [5.39, 9.29, 21.89], [5.39, 6.22, 21.89], [2.25, 2.31, 0.84], [0.89, 4.65, 0.85], [-1.81, 4.65, 0.84], [-0.44, 2.34, 0.84], [3.59, 1.55, 3.02], [2.24, 3.87, 3.02], [-0.45, 3.88, 3.02], [0.9, 1.55, 3.02], [-0.45, 0.77, 5.21], [3.58, 3.1, 5.2], [0.89, 3.1, 5.22], [2.24, 0.77, 5.21], [-1.79, 4.65, 7.4], [-0.46, 2.32, 7.39], [2.24, 2.33, 7.39], [0.89, 4.66, 7.42], [-0.48, 3.91, 9.59], [0.89, 1.55, 9.49], [3.62, 1.55, 9.59], [2.21, 3.87, 9.57], [0.75, 3.43, 11.92], [2.59, 0.72, 11.92], [-0.67, 0.48, 11.92], [3.48, 3.12, 11.68], [0.02, 3.11, 13.88], [-0.02, 0.0, 13.88], [2.69, 1.52, 13.88], [-0.9, 4.65, 14.41], [4.48, 1.55, 14.41], [1.81, 3.1, 14.41], [-0.9, 4.65, 16.32], [4.48, 1.55, 16.32], [1.8, 3.1, 16.3], [0.0, 3.1, 16.89], [2.69, 4.65, 16.88], [2.69, 1.54, 16.89], [0.0, 3.1, 18.78], [2.69, 4.65, 18.78], [2.69, 1.55, 18.78], [-0.89, 4.65, 19.36], [4.48, 1.54, 19.36], [1.79, 3.1, 19.36], [-0.44, 6.96, 0.84], [-1.79, 9.3, 0.85], [-4.5, 9.3, 0.84], [-3.13, 7.0, 0.84], [0.9, 6.2, 3.02], [-0.45, 8.52, 3.02], [-3.14, 8.54, 3.02], [-1.79, 6.2, 3.01], [-3.13, 5.43, 5.21], [0.89, 7.75, 5.2], [-1.8, 7.75, 5.21], [-0.45, 5.43, 5.21], [-4.48, 9.31, 7.39], [-3.14, 6.97, 7.4], [-0.45, 6.98, 7.4], [-1.8, 9.3, 7.42], [-3.16, 8.55, 9.59], [-1.8, 6.2, 9.64], [0.92, 6.21, 9.59], [-0.47, 8.49, 9.59], [-2.05, 7.7, 11.84], [-0.37, 5.67, 11.84], [-2.97, 5.23, 11.84], [0.96, 7.82, 11.68], [-2.67, 7.75, 13.88], [-2.69, 4.67, 13.88], [-0.02, 6.19, 13.88], [-3.58, 9.3, 14.39], [1.78, 6.2, 14.39], [-0.9, 7.75, 14.41], [-3.59, 9.3, 16.3], [1.79, 6.2, 16.3], [-0.89, 7.75, 16.32], [-2.69, 7.75, 16.89], [-0.01, 9.31, 16.89], [0.0, 6.2, 16.89], [-2.69, 7.75, 18.78], [0.0, 9.31, 18.78], [0.0, 6.2, 18.78], [-3.58, 9.31, 19.36], [1.79, 6.2, 19.36], [-0.9, 7.75, 19.36], [4.94, 6.96, 0.84], [3.58, 9.3, 0.85], [0.88, 9.3, 0.84], [2.24, 7.0, 0.84], [6.28, 6.2, 3.02], [4.92, 8.52, 3.02], [2.23, 8.53, 3.02], [3.58, 6.2, 3.01], [2.24, 5.43, 5.21], [6.27, 7.75, 5.2], [3.58, 7.75, 5.21], [4.92, 5.42, 5.21], [0.9, 9.29, 7.39], [2.24, 6.97, 7.39], [4.92, 6.98, 7.39], [3.59, 9.31, 7.42], [2.24, 8.55, 9.57], [3.58, 6.2, 9.6], [6.29, 6.18, 9.57], [4.92, 8.5, 9.59], [3.52, 7.71, 11.81], [4.92, 5.49, 11.81], [2.3, 5.39, 11.81], [6.29, 7.66, 11.68], [2.7, 7.75, 13.85], [2.68, 4.67, 13.85], [5.36, 6.19, 13.85], [1.78, 9.29, 14.41], [7.16, 6.21, 14.41], [4.48, 7.76, 14.39], [1.78, 9.3, 16.3], [7.16, 6.21, 16.3], [4.48, 7.75, 16.3], [2.69, 7.75, 16.88], [5.37, 9.3, 16.89], [5.37, 6.2, 16.88], [2.69, 7.75, 18.78], [5.38, 9.3, 18.78], [5.38, 6.2, 18.78], [1.79, 9.31, 19.36], [7.17, 6.2, 19.36], [4.48, 7.75, 19.36], [0.89, 1.54, 11.48]], "top_of_the_easiest_route_A": [[0.9, 3.1, 24.29], [2.24, 0.77, 24.29], [4.92, 0.77, 24.29], [3.58, 3.1, 24.24], [1.8, 0.0, 21.26], [4.48, 1.54, 21.26], [1.78, 3.1, 21.26], [-0.02, 3.1, 21.89], [2.7, 4.63, 21.89], [2.7, 1.57, 21.89], [-1.79, 7.76, 24.29], [-0.45, 5.42, 24.29], [2.24, 5.43, 24.29], [0.9, 7.75, 24.24], [-0.89, 4.66, 21.26], [1.8, 6.2, 21.26], [-0.9, 7.75, 21.26], [-2.71, 7.75, 21.89], [0.01, 9.29, 21.89], [0.01, 6.22, 21.89], [3.59, 7.76, 24.29], [4.93, 5.42, 24.29], [7.61, 5.43, 24.29], [6.27, 7.75, 24.24], [4.48, 4.66, 21.26], [7.17, 6.2, 21.26], [4.47, 7.75, 21.26], [2.67, 7.75, 21.89], [5.39, 9.29, 21.89], [5.39, 6.22, 21.89], [2.25, 2.3, 0.83], [0.89, 4.64, 0.85], [-1.81, 4.64, 0.83], [-0.44, 2.34, 0.84], [3.59, 1.54, 3.01], [2.24, 3.86, 3.02], [-0.45, 3.87, 3.01], [0.89, 1.54, 3.01], [-0.45, 0.76, 5.22], [3.58, 3.09, 5.2], [0.89, 3.09, 5.21], [2.24, 0.76, 5.19], [-1.79, 4.64, 7.38], [-0.45, 2.31, 7.39], [2.23, 2.31, 7.38], [0.89, 4.64, 7.4], [-0.49, 3.89, 9.57], [0.86, 1.53, 9.59], [3.65, 1.42, 9.51], [2.12, 3.9, 9.58], [0.69, 3.09, 11.84], [2.3, 0.87, 11.74], [-0.36, 0.66, 11.8], [3.99, 3.18, 12.5], [0.03, 3.11, 13.87], [-0.01, 0.03, 13.84], [2.69, 1.56, 13.86], [-0.9, 4.66, 14.39], [4.48, 1.52, 14.49], [1.78, 3.11, 14.43], [-0.9, 4.65, 16.3], [4.47, 1.54, 16.36], [1.8, 3.11, 16.32], [0.0, 3.11, 16.89], [2.67, 4.67, 16.9], [2.68, 1.54, 16.9], [0.0, 3.1, 18.78], [2.68, 4.66, 18.79], [2.68, 1.55, 18.79], [-0.89, 4.66, 19.37], [4.48, 1.55, 19.36], [1.79, 3.1, 19.37], [-0.44, 6.96, 0.83], [-1.79, 9.3, 0.85], [-4.5, 9.3, 0.84], [-3.13, 6.99, 0.83], [0.9, 6.19, 3.01], [-0.45, 8.52, 3.02], [-3.14, 8.52, 3.02], [-1.79, 6.2, 3.01], [-3.14, 5.41, 5.2], [0.89, 7.74, 5.2], [-1.79, 7.74, 5.2], [-0.46, 5.42, 5.2], [-4.48, 9.28, 7.4], [-3.14, 6.96, 7.38], [-0.45, 6.97, 7.38], [-1.79, 9.29, 7.41], [-3.11, 8.55, 9.57], [-1.77, 6.19, 9.59], [0.93, 6.2, 9.58], [-0.44, 8.5, 9.56], [-1.74, 7.74, 11.69], [-0.35, 5.52, 11.8], [-3.04, 5.35, 11.84], [0.96, 7.76, 11.68], [-2.71, 7.78, 14.03], [-2.69, 4.69, 13.87], [-0.01, 6.2, 13.84], [-3.57, 9.38, 14.51], [1.79, 6.23, 14.36], [-0.89, 7.77, 14.39], [-3.59, 9.33, 16.37], [1.79, 6.22, 16.27], [-0.89, 7.76, 16.3], [-2.68, 7.76, 16.89], [0.0, 9.32, 16.87], [0.0, 6.21, 16.88], [-2.68, 7.76, 18.79], [0.0, 9.31, 18.77], [0.0, 6.21, 18.77], [-3.58, 9.31, 19.36], [1.79, 6.21, 19.37], [-0.9, 7.76, 19.36], [4.94, 6.96, 0.83], [3.58, 9.3, 0.85], [0.88, 9.3, 0.83], [2.25, 6.99, 0.83], [6.27, 6.19, 3.02], [4.92, 8.52, 3.01], [2.24, 8.53, 3.02], [3.58, 6.19, 3.0], [2.24, 5.41, 5.2], [6.26, 7.74, 5.2], [3.58, 7.73, 5.19], [4.92, 5.41, 5.21], [0.9, 9.29, 7.39], [2.25, 6.95, 7.39], [4.92, 6.96, 7.39], [3.59, 9.28, 7.39], [2.24, 8.52, 9.56], [3.6, 6.18, 9.62], [6.29, 6.18, 9.6], [4.92, 8.48, 9.57], [3.52, 7.76, 11.8], [5.02, 5.52, 11.84], [2.33, 5.3, 11.82], [6.24, 7.76, 11.67], [2.72, 7.77, 13.83], [2.7, 4.66, 13.87], [5.37, 6.21, 13.86], [1.79, 9.32, 14.35], [7.17, 6.22, 14.39], [4.5, 7.78, 14.38], [1.79, 9.31, 16.27], [7.16, 6.22, 16.3], [4.49, 7.76, 16.3], [2.69, 7.76, 16.87], [5.38, 9.3, 16.9], [5.38, 6.23, 16.91], [2.69, 7.76, 18.77], [5.38, 9.3, 18.79], [5.38, 6.21, 18.8], [1.79, 9.31, 19.37], [7.17, 6.2, 19.37], [4.47, 7.76, 19.37], [3.15, 2.8, 10.81]]}, "notes_on_the_results": {"doubts": ["For O as an interstitial, at the interface: the host can rebuild around it into a structure that is 2.04 eV lower in r²SCAN, at the relaxations' settings. That was set aside, so its forms here are only metastable, and a route through rebuilt ones might have a lower top."]}, "run_times": ["search for forms and paths on the learned potential PET-MAD, 19 runs (108 to 157 atoms): 3 to 546 s each on 8 vCPUs (AMD EPYC, Intel Xeon).", "search for forms and paths on the learned potential PET-MAD, 2 runs (156 to 157 atoms): 3 to 3,761 s each on 16 vCPUs (AMD EPYC).", "r²SCAN relaxations of forms, paths and saddles in the DFT code, 31 runs (108 to 157 atoms): 198 to 4,504 s each on 8 vCPUs (AMD EPYC, AMD EPYC 9755, Intel Xeon).", "r²SCAN single point, with a search for lower electronic states, in the DFT code, 10 runs (156 to 157 atoms): 56 to 81 s each on one H100.", "PBEsol stresses of the perfect crystal, for its lattice, in the DFT code (1 atoms): 6 s on 16 vCPUs (AMD EPYC).", "PBEsol single point, with a search for lower electronic states, in the DFT code, 5 runs (108 to 157 atoms): 22 to 34 s each on one H100.", "RPBE stresses of the perfect crystal, for its lattice, in the DFT code (1 atoms): 5 s on 16 vCPUs (AMD EPYC).", "RPBE single point, with a search for lower electronic states, in the DFT code, 5 runs (108 to 157 atoms): 24 to 51 s each on one H100.", "r²SCAN single point, with a search for lower electronic states, in the DFT code, 5 runs (108 to 156 atoms): 495 to 2,690 s each on 16 vCPUs (AMD EPYC, Intel Xeon, Intel Xeon 6975P-C).", "PBEsol single point, with a search for lower electronic states, in the DFT code, 4 runs (108 to 156 atoms): 155 to 402 s each on 16 vCPUs (AMD EPYC, Intel Xeon).", "RPBE single point, with a search for lower electronic states, in the DFT code, 4 runs (108 to 156 atoms): 250 to 737 s each on 16 vCPUs (AMD EPYC, AMD EPYC 9755, Intel Xeon).", "r²SCAN single point, with a search for lower electronic states, in the DFT code (108 atoms): 37 s on one H200."]}